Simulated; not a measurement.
{"formula": "Cs2NaCmI6", "space_group": "Fm-3m", "property": "effective masses", "method": {"name": "r²SCAN+rVV10 without spin–orbit coupling or phonons, as the bare bands' conductivity masses, averaged over each edge's carriers at 300 K", "program": "The DFT code and BoltzTraP2 26.3.1", "known_error": "We have no test on magnets or on bands as narrow as its electrons', whose masses depend strongly on the functional, and whose real carriers often hop as small polarons."}, "notes": ["The distance to the next band is the least at one k-point, among the states within 0.1 eV of the edge.", "A density-of-states mass is that of one band with both spins which would hold as many carriers.", "Spin–orbit coupling splits a degenerate valence top, and in our tests on nine cubic crystals made the holes' density-of-states mass 1.8 times lighter.", "The moments are held in their order, which a real crystal may have lost at 300 K. Another order, even of nearly the same energy, can halve or double a heavy mass.", "Values are capped at 50 mₑ. A heavier mass is only rough, and the interpolation's noise can make it far too light.", "In reality an actinide's 5f bands are much changed by spin–orbit coupling and by correlation, which are left out, so the figures for any edge that is made of them are only a rough guide.", "The remaining notes are on the crystal's structure and ground state.", "Nearly all the compounds of Cm from which the hull is built are copies of like elements' compounds, so a missing competing phase is likelier than usual.", "The gap of a halide in r²SCAN+rVV10 is typically 25 to 35% too narrow, by our tests.", "With spin–orbit coupling a gap in r²SCAN+rVV10 is usually too narrow, so it needn't be nearer the real one than the gap without.", "r²SCAN+rVV10 can choose the wrong magnetic order, or give one to a crystal that really has none."], "caution": "Some of these results are doubtful; see the notes after them.", "structure": {"cell": {"a": 12.202}, "sites": [["Cs", "8c", 0.25, 0.25, 0.25], ["Na", "4a", 0, 0, 0], ["Cm", "4b", 0.5, 0.5, 0.5], ["I", "24e", 0.2507, 0, 0]], "relaxed_in": "r²SCAN+rVV10", "starting_structure": "a guess, made by putting other elements into another crystal's structure, with its cell estimated from like compounds, by learned potentials and a fit to DFT's volumes"}, "values": {"electron_mass_mₑ": "over 50", "electron_density_of_states_mass_mₑ": 17, "effective_density_of_conduction_states_at_300_K_per_cm3": 1.7e+21, "conduction_bottom_at": "Γ", "distance_to_the_next_conduction_band_of_its_spin_eV": 0.09, "distance_to_the_conduction_bottom_of_the_other_spin_eV": 0.72, "hole_mass_mₑ": 1.4, "hole_density_of_states_mass_mₑ": 5.3, "effective_density_of_valence_states_at_300_K_per_cm3": 3.1e+20, "valence_top_at": "Γ", "distance_to_the_next_valence_band_of_its_spin_eV": 0.0, "distance_to_the_valence_top_of_the_other_spin_eV": 0.0}, "ground_state": {"method": "r²SCAN+rVV10", "program": "dft", "energy_above_hull_meV_per_atom": 14, "magnetic_order": "ferromagnetic", "kind_of_order_is_decided_in_this_method": false}, "notes_on_the_results": {"notes": ["Electrons, whose edge lies at Γ: 800 mₑ in all directions. Their density-of-states mass, that of one band with both spins which would hold as many carriers as all their valleys do, is 16.9 mₑ. At the edge's own wavevector, the next band of its spin lies 0.12 eV higher. Among the states within 0.1 eV of the edge, that vertical distance falls to about 0.09 eV. The other spin's edge lies about 0.72 eV higher.", "Three bands of one spin meet at the valence top, to within 5 meV.", "HSE06 puts the conduction bottom in the other spin, so the electrons' masses may differ from these.", "The remaining notes are on the crystal's structure and ground state.", "The magnetic order is undecided, since the lowest states are too close to rank with confidence. The spins lie 8.6 Å or more apart and hardly couple, so they would be paramagnetic at all but the lowest temperatures."]}, "run_times": {"this_property": ["r²SCAN+rVV10 single point with band energies, 6 runs (10 atoms, 108 k-points, spin-polarised): from 27 s (bands at 43 k-points) to 2.0 min (bands at 320 k-points) on 16 vCPUs (Intel Xeon), summing to 6.6 min.", "r²SCAN+rVV10 single point with band energies (10 atoms, 108 k-points, bands at 1 k-point, spin-polarised): 1.9 min on 4 vCPUs (Intel Xeon).", "BoltzTraP2, band interpolation and Boltzmann transport (10 atoms, 19 bands, 295 irreducible k-points): 16 s on 4 vCPUs (Intel Xeon).", "Together these used 1.9 vCPU-hours."]}}